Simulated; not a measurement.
{"formula": "K2RhTe3O12", "space_group": "R-3m", "property": "altermagnetism and spin splitting", "method": {"name": "r²SCAN", "program": "dft", "known_error": "Its classing of a given order agreed with a second analysis for all 137 antiferromagnets in our tests, so it is as sure as the calculated order and structure."}, "notes": ["These values belong to the calculated collinear order, which may well not be the real one, and another order would have others.", "The values leave out spin–orbit coupling.", "The remaining notes are on the crystal's structure and ground state.", "The magnetic orders were compared without spin–orbit coupling, which is strong on Rh, and can change which is lowest.", "r²SCAN can choose the wrong magnetic order, or give one to a crystal that really has none."], "caution": "The crystal's structure or ground state is in some doubt; see the notes after the results.", "values": {"is_altermagnet": false, "largest_spin_moment_within_a_sphere_μB": 0.5}, "structure": {"cell": {"a": 7.205, "c": 17.073}, "sites": [["K", "6c", 0, 0, 0.3705], ["Rh", "3a", 0, 0, 0], ["Te", "9d", 0.5, 0, 0.5], ["O", "18h", 0.1314, 0.8686, 0.1904], ["O", "18h", 0.1362, 0.8638, 0.9415]], "relaxed_in": "r²SCAN", "starting_structure": "a guess, made by putting other elements into another crystal's structure, and relaxing or resizing it with learned potentials"}, "ground_state": {"method": "r²SCAN", "program": "dft", "energy_above_hull_meV_per_atom": 0, "magnetic_order": "antiferromagnetic"}, "notes_on_the_results": {"notes": ["In the calculated order, spins are opposed in 1/3 of the Rh–Rh pairs at 7.05 Å and in 2/3 at 7.20 Å. The real crystal's pattern can be another.", "It isn't an altermagnet, since a translation takes one spin's atoms to the other's, which makes the two spins' bands the same at every k-point. None of the orders that were searched is one.", "The remaining notes are on the crystal's structure and ground state.", "A distortion to a lower symmetry strains the crystal by up to 0.3% and shifts atoms by up to 0.10 Å, which is averaged out in the structure that is given.", "The ground state's band edges weren't searched for again with spin–orbit coupling, so its gap with that may be too wide.", "Without a U, the gap in r²SCAN of a compound with moments on an open d shell can be several times too narrow."]}}